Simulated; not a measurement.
{"title": "B dissolved in Ta₂C, between its sites and at its vacancies", "series": ["B in conducting carbides, at vacancies", "B in conducting carbides, between the sites", "Light impurities in Ta₂C, at C vacancies", "Light impurities in Ta₂C, at Ta vacancies", "Light impurities in Ta₂C, between the sites"], "method": "Plane-wave PAW DFT in VASP 6.6.1, in a neutral periodic cell of the ideal crystal, of fixed size, with no spin–orbit coupling. The supercells have no spin, though PBEsol tested the guest's main structures for a moment. The learned potentials PET-OMat-S 1.0 and PET-MAD-S 1.6 proposed structures and shaped the optimiser's steps, and give none of the values. r²SCAN relaxed them with quicker settings: a coarse 2×2×2 k-mesh, a smearing of 0.2 eV, a cutoff of 400 eV, and softer PAW datasets, some with fewer semicore shells. Those also gave the guest's force constants, by central differences with the host held still. Its final energies are single points at 500 eV, with the recommended or harder datasets, on a 5×5×5 mesh in the coarse mesh's density (Harris's energy), extrapolated from a smearing of 0.1 eV to none. For those each structure was given any symmetry that it had within 0.1 Å, and stretched to those datasets' lattice, which was relaxed at 800 eV. r²SCAN+rVV10, PBEsol and RPBE gave single points at those structures on the coarse mesh, stretched to each one's own lattice (for r²SCAN+rVV10 only to first order, by the pressure), and take r²SCAN's correction for the mesh and its force constants. Each relaxed its own gases and elements.", "search": "Each potential relaxed the guest from starts all over the crystal and within 2.8 Å of each vacancy, and shook the lowest forms. Forms with a neighbour of another element in the vacancy, and the guest at that neighbour's site, were also sought. r²SCAN screened the unlike low ones by single points, and relaxed the likeliest. A lower form can be missed, and the guest meets no other defect or guest. Twenty random cases were searched again, harder and from another seed but with the same potentials. They gave no lower interstitial, and one trap that was 0.04 eV lower. ", "definitions": "A solution energy is that of putting one guest atom in the crystal, in the lowest form found, and is positive where that costs energy. It's static unless it has the zero-point energies, of the guest and the gas alone. At a vacancy the guest may take the empty site or lie beside it, and the removed atom joins its own pure element (diamond; body-centred cubic Ta), so those energies are lower in a crystal that is poor in that element, and the sites are not for one equilibrium. A binding energy is that gained when an interstitial guest meets a vacancy that is already there. A solubility is the guests per host atom in equilibrium with 1 bar of each named gas, for an ideal gas and guests that don't meet. Above about −2 it only says how far the guest's activity must fall for the solution to be dilute, and any compound that the guest forms with the host would cap it. Values at a temperature count the guest's own harmonic vibrations and its equivalent places, but not the host's vibrations, expansion, melting or changes of phase, which can be worth a decade or two. A relaxation volume is the defect's swelling of the crystal at a fixed shape: the rise in the cell's pressure times its volume, over the bulk modulus for an even scaling of the perfect crystal. A free crystal's can differ much where the crystal is anisotropic or its atoms shift under pressure, and a small one even in sign. The strain energy is roughly what the even swelling would release, and hasn't been taken off.", "known_errors": "We found no sound measurement for this sort of guest and host, so these values are unchecked. In tests, a still finer mesh moved solution and binding energies by up to 0.07 eV (6%) in eight cases, harder datasets at 600 eV by up to 0.04 eV (1%) in six, and a self-consistent density moved five solution energies by up to 0.03 eV (1%). Seventeen metals' vacancies were within 3% of a second program's. The fine mesh's own correction can be 0.6 eV (20 to 60%), so the other methods, which borrow it, aren't wholly independent. The cell's size wasn't tested. Relaxation volumes come from the coarse mesh, and were up to 12% off for five interstitials, and probably about 20% for copper's vacancy, though one doubtful test gave 50%.", "host": {"name": "Ta₂C", "structure": "anti-CdI₂ type", "space_group": "P-3m1 (164)", "r²SCAN lattice constants, Å": [3.113, 3.113, 4.946], "r²SCAN bulk modulus, under a uniform stretch with no relaxation, GPa": 289, "supercell": "108 sites, about 12 Å or more from their images", "formation energy, eV per atom": {"r²SCAN": -0.72, "r²SCAN+rVV10": -0.72, "PBEsol": -0.66, "RPBE": -0.65}, "r²SCAN mean Bader charges, e": {"Ta": 0.97, "C": -1.94}}, "forms": {"as an interstitial": {"solution energy, eV": {"from α-rhombohedral B": {"static": {"r²SCAN": 0.29, "r²SCAN+rVV10": 0.29, "PBEsol": -0.09, "RPBE": 0.11}}, "from B₂H₆, leaving H₂": {"static": {"r²SCAN": 0.42, "r²SCAN+rVV10": 0.33, "PBEsol": -0.03, "RPBE": 0.25}, "with zero-point energies": {"r²SCAN": 0.1, "r²SCAN+rVV10": 0.02, "PBEsol": -0.34, "RPBE": -0.05}}}, "agreement": "r²SCAN, r²SCAN+rVV10, PBEsol and RPBE put the static solution energy from α-rhombohedral B from -0.09 to 0.29 eV, a spread of 131% of r²SCAN's value, and differ on its sign.", "log₁₀ of the solubility in this form": {"under B₂H₆ and H₂": {"100 °C": {"r²SCAN": 1.7, "r²SCAN+rVV10": 2.9, "PBEsol": 7.4, "RPBE": 3.6}, "400 °C": {"r²SCAN": 3.2, "r²SCAN+rVV10": 3.8, "PBEsol": 6.2, "RPBE": 4.1}, "800 °C": {"r²SCAN": 3.9, "r²SCAN+rVV10": 4.4, "PBEsol": 5.8, "RPBE": 4.5}}}, "r²SCAN's lowest form": {"form": "The guest lies 2.17 Å from the nearest site, which is one of Ta.", "guest's nearest atoms' distances, Å": {"Ta": [2.21, 2.21, 2.21, 2.21, 2.21, 2.21], "C": [2.59, 2.59]}, "guest's Bader charge, e": -1.72, "guest's Bader volume, Å³": 11.2, "quanta of the guest's vibrations, meV": [84, 84, 90], "relaxation volume, Å³": 6.0, "strain energy of the fixed cell, eV": 0.02, "atoms around the guest (x y z from it, Å)": "Ta 1.56 0.90 1.28; Ta 0.00 -1.81 1.28; Ta 1.56 -0.90 -1.28; Ta -1.56 0.90 1.28; Ta 0.00 1.81 -1.28; Ta -1.56 -0.90 -1.28; C 0.00 0.00 2.59; C 0.00 0.00 -2.59"}, "other low forms": [{"static energy over that form, eV": {"r²SCAN": 0.02, "r²SCAN+rVV10": 0.01, "PBEsol": 0.09, "RPBE": 0.09}, "in r²SCAN": {"form": "The guest is on a site of C, 0.11 Å from its centre. An atom of C (2.6 Å from the guest) lies off the sites, or shares one.", "guest's nearest atoms' distances, Å": {"Ta": [2.18, 2.18, 2.18, 2.25, 2.25, 2.25], "C": [2.56]}, "guest's Bader charge, e": -1.53, "guest's Bader volume, Å³": 10.6, "quanta of the guest's vibrations, meV": [85, 89, 89], "relaxation volume, Å³": 5.4, "strain energy of the fixed cell, eV": 0.02, "atoms around the guest (x y z from it, Å)": "Ta -1.59 0.92 -1.18; Ta 1.59 0.92 -1.18; Ta 0.00 -1.83 -1.18; Ta 1.56 -0.90 1.34; Ta 0.00 1.80 1.34; Ta -1.56 -0.90 1.34; C 0.00 0.00 2.56; C -3.13 0.01 0.09; C -1.57 2.71 0.09; C 3.13 0.01 0.09; C 1.56 -2.71 0.09; C -1.56 -2.71 0.09; C 1.57 2.71 0.09"}}]}, "at the C vacancy": {"lone vacancy's formation energy, eV": {"r²SCAN": 3.59, "r²SCAN+rVV10": 3.63, "PBEsol": 3.43, "RPBE": 3.27}, "solution energy, with the making of the vacancy, eV": {"from α-rhombohedral B": {"static": {"r²SCAN": 0.6, "r²SCAN+rVV10": 0.61, "PBEsol": 0.72, "RPBE": 0.61}}, "from B₂H₆, leaving H₂": {"static": {"r²SCAN": 0.72, "r²SCAN+rVV10": 0.64, "PBEsol": 0.77, "RPBE": 0.74}, "with zero-point energies": {"r²SCAN": 0.41, "r²SCAN+rVV10": 0.33, "PBEsol": 0.47, "RPBE": 0.45}}}, "binding energy, eV": {"static": {"r²SCAN": 3.29, "r²SCAN+rVV10": 3.31, "PBEsol": 2.62, "RPBE": 2.77}, "with zero-point energies": {"r²SCAN": 3.28, "r²SCAN+rVV10": 3.31, "PBEsol": 2.62, "RPBE": 2.77}}, "agreement": "r²SCAN, r²SCAN+rVV10, PBEsol and RPBE put the static binding energy from 2.62 to 3.31 eV, a spread of 21% of r²SCAN's value.", "log₁₀ of the vacancies per host atom that would trap half of the guests": {"100 °C": {"r²SCAN": -44.5, "r²SCAN+rVV10": -44.8, "PBEsol": -35.8, "RPBE": -37.9}, "400 °C": {"r²SCAN": -24.7, "r²SCAN+rVV10": -24.8, "PBEsol": -19.9, "RPBE": -21.1}, "800 °C": {"r²SCAN": -15.5, "r²SCAN+rVV10": -15.6, "PBEsol": -12.5, "RPBE": -13.2}}, "in r²SCAN": {"form": "The guest is on a site of C, 0.0 Å from its centre.", "guest's nearest atoms' distances, Å": {"Ta": [2.22, 2.22, 2.22, 2.22, 2.22, 2.22]}, "guest's Bader charge, e": -1.69, "guest's Bader volume, Å³": 11.2, "quanta of the guest's vibrations, meV": [84, 90, 90], "relaxation volume, Å³": 2.1, "strain energy of the fixed cell, eV": 0.0, "atoms around the guest (x y z from it, Å)": "Ta 1.57 0.91 -1.27; Ta 0.00 -1.82 -1.27; Ta -1.57 0.91 -1.27; Ta 1.57 -0.91 1.27; Ta 0.00 1.82 1.27; Ta -1.57 -0.91 1.27; C -1.56 -2.70 0.00; C 1.56 2.70 0.00; C -3.12 0.00 0.00; C -1.56 2.70 0.00; C 3.12 0.00 0.00; C 1.56 -2.70 0.00"}}, "at the Ta vacancy": {"lone vacancy's formation energy, eV": {"r²SCAN": 5.4, "r²SCAN+rVV10": 5.58, "PBEsol": 5.67, "RPBE": 5.14}, "solution energy, with the making of the vacancy, eV": {"from α-rhombohedral B": {"static": {"r²SCAN": 4.3, "r²SCAN+rVV10": 4.4, "PBEsol": 4.37, "RPBE": 4.09}}, "from B₂H₆, leaving H₂": {"static": {"r²SCAN": 4.43, "r²SCAN+rVV10": 4.44, "PBEsol": 4.42, "RPBE": 4.23}, "with zero-point energies": {"r²SCAN": 4.07, "r²SCAN+rVV10": 4.08, "PBEsol": 4.07, "RPBE": 3.89}}}, "binding energy, eV": {"static": {"r²SCAN": 1.39, "r²SCAN+rVV10": 1.48, "PBEsol": 1.21, "RPBE": 1.16}, "with zero-point energies": {"r²SCAN": 1.43, "r²SCAN+rVV10": 1.52, "PBEsol": 1.26, "RPBE": 1.2}}, "agreement": "r²SCAN, r²SCAN+rVV10, PBEsol and RPBE put the static binding energy from 1.16 to 1.48 eV, a spread of 23% of r²SCAN's value.", "log₁₀ of the vacancies per host atom that would trap half of the guests": {"100 °C": {"r²SCAN": -20.2, "r²SCAN+rVV10": -21.3, "PBEsol": -18.1, "RPBE": -17.3}, "400 °C": {"r²SCAN": -11.6, "r²SCAN+rVV10": -12.2, "PBEsol": -10.5, "RPBE": -10.1}, "800 °C": {"r²SCAN": -7.7, "r²SCAN+rVV10": -8.0, "PBEsol": -7.0, "RPBE": -6.7}}, "in r²SCAN": {"form": "The guest lies 1.41 Å from the nearest site, which is one of Ta. Site with no atom of its own within 0.7 Å: Ta (1.4 Å from the guest).", "guest's nearest atoms' distances, Å": {"C": [1.92], "Ta": [2.3, 2.3, 2.33, 2.33]}, "guest's Bader charge, e": -0.85, "guest's Bader volume, Å³": 12.7, "quanta of the guest's vibrations, meV": [38, 65, 69], "relaxation volume, Å³": -1.7, "strain energy of the fixed cell, eV": 0.0, "atoms around the guest (x y z from it, Å)": "C -0.48 -0.28 1.84; Ta -0.51 -2.13 0.72; Ta -2.10 0.62 0.72; Ta 1.03 -1.19 -1.72; Ta -0.52 1.49 -1.72; Ta -2.05 -1.18 -1.72; C -0.51 -0.29 -3.00; C 1.05 2.45 2.00; C 2.65 -0.32 2.00; Ta -0.46 3.28 0.75; Ta 2.61 -2.04 0.75; Ta 2.62 1.51 -1.70"}}}, "run_times": ["a perfect crystal, relaxed in r²SCAN in VASP, 5 runs (1 to 12 atoms): 60 to 417 s each on 32 vCPUs (AMD EPYC, Intel Xeon).", "a perfect crystal, relaxed in PBEsol in VASP, 4 runs (1 to 12 atoms): 49 to 291 s each on 32 vCPUs (AMD EPYC, Intel Xeon).", "a perfect crystal, relaxed in RPBE in VASP, 4 runs (1 to 12 atoms): 35 to 324 s each on 32 vCPUs (AMD EPYC, Intel Xeon).", "a perfect crystal, relaxed in r²SCAN+rVV10 in VASP, 4 runs (1 to 12 atoms): 68 to 536 s each on 32 vCPUs (AMD EPYC, Intel Xeon).", "a reference gas, relaxed in r²SCAN in VASP, with its vibrations, 2 runs (2 to 8 atoms): 197 to 926 s each on 16 vCPUs (AMD EPYC).", "a reference gas, relaxed in PBEsol in VASP, with its vibrations, 2 runs (2 to 8 atoms): 195 to 347 s each on 16 vCPUs (AMD EPYC).", "a reference gas, relaxed in RPBE in VASP, with its vibrations, 2 runs (2 to 8 atoms): 90 to 338 s each on 16 vCPUs (AMD EPYC).", "a reference gas, relaxed in r²SCAN+rVV10 in VASP, with its vibrations, 2 runs (2 to 8 atoms): 550 to 2,376 s each on 16 vCPUs (AMD EPYC).", "single points in r²SCAN and r²SCAN+rVV10 in VASP, with Bader charges by critic2, and r²SCAN's levels on the fine mesh, 13 runs (107 to 109 atoms): 2,748 to 29,012 s each on 32 vCPUs (AMD EPYC, Intel Xeon).", "a PBEsol single point in VASP, on the coarse mesh, 13 runs (107 to 109 atoms): 326 to 1,010 s each on 16 vCPUs (AMD EPYC, Intel Xeon).", "a RPBE single point in VASP, on the coarse mesh, 13 runs (107 to 109 atoms): 549 to 1,159 s each on 16 vCPUs (AMD EPYC, Intel Xeon).", "a search for forms and paths with the learned potential PET-OMat-S 1.0, which only proposes structures (109 atoms): 1,130 s on 8 vCPUs (Intel Xeon).", "a search for forms and paths with the learned potential PET-MAD-S 1.6, which only proposes structures (109 atoms): 1,617 s on 8 vCPUs (Intel Xeon).", "the choice of the next runs, with any further paths from the learned potential PET-OMat-S 1.0, 11 runs: 2 to 154 s each on 4 vCPUs (AMD EPYC, Intel Xeon).", "a r²SCAN single point in VASP, to screen a proposed structure, 64 runs (107 to 109 atoms): 263 to 989 s each on 16 vCPUs (AMD EPYC, Intel Xeon).", "a r²SCAN relaxation in VASP, with the guest's force constants, 4 runs (108 to 109 atoms): 1,178 to 1,958 s each on 32 vCPUs (AMD EPYC).", "a r²SCAN search for a saddle in VASP, with the guest's force constants and a descent to its ends, 6 runs (109 atoms): 1,934 to 7,087 s each on 32 vCPUs (AMD EPYC, Intel Xeon).", "a r²SCAN search for a saddle in VASP, from an elastic band, with the guest's force constants and a descent to its ends, 2 runs (109 atoms): 8,589 to 10,789 s each on 32 vCPUs (AMD EPYC).", "PBEsol single points in VASP, with and without spin, 4 runs (108 to 109 atoms): 1,356 to 2,968 s each on 16 vCPUs (AMD EPYC, Intel Xeon).", "a search for single sites' forms with the learned potential PET-MAD-S 1.6, which only proposes structures, 2 runs (107 atoms): 308 to 376 s each on 4 vCPUs (AMD EPYC).", "a search for single sites' forms with the learned potential PET-OMat-S 1.0, which only proposes structures, 2 runs (107 atoms): 250 to 279 s each on 4 vCPUs (AMD EPYC).", "a r²SCAN relaxation in VASP, 3 runs (107 atoms): 708 to 1,318 s each on 32 vCPUs (AMD EPYC, Intel Xeon).", "a search for the guest's forms at a vacancy with the learned potential PET-OMat-S 1.0, which only proposes structures, 4 runs (108 atoms): 87 to 162 s each on 8 vCPUs (AMD EPYC, Intel Xeon).", "a search for the guest's forms at a vacancy with the learned potential PET-MAD-S 1.6, which only proposes structures, 2 runs (108 atoms): 160 to 164 s each on 8 vCPUs (Intel Xeon)."]}